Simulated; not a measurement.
{"title": "Electromigration through the bulk of NiAl: activation energies and diffusion coefficients", "crystal": {"formula": "NiAl", "structure": "CsCl type", "space group": "Pm-3m (221)", "r²SCAN conventional cell's edges in Å, and its angles": [2.864, 2.864, 2.864, 90.0, 90.0, 90.0]}, "method": "Plane-wave PAW DFT in our DFT code, in a periodic cell of 108 sites, at the perfect crystal's lattice at 0 K, with no spin–orbit coupling or zero-point energy. The learned potential PET-MAD proposed the starting structures, and gives none of the values. Structures and vibrations are r²SCAN's, without spin, with 0.25 eV of Gaussian smearing and k-points about 0.26 Å⁻¹ apart. Energies are single points on an interpolated mesh that is three times as fine, extrapolated from 0.15 eV of smearing to none, each with a search for lower electronic and magnetic states at 0.37 Å⁻¹. PBEsol and RPBE take those structures, scaled to their own volumes of the crystal. The smooth cutoff's middle is 480 eV in r²SCAN and 360 eV in the others. Each energy is corrected to zero pressure, by r²SCAN's stress and bulk modulus. Saddles are from climbing-image elastic bands, and each carrier counts only the lowest routes that were found.", "lab_check": "This method missed its lab check. The main method differed from the measured values of 12 energies of vacancies' formation and migration by 12% on average; 5 elements' activation energies of self-diffusion by 3% on average; 5 elements' diffusion coefficients at high temperatures by a factor of 6.9 on average (all too low); 7 tracers' activation energies in compounds by 27% on average (5 too high); and 4 tracers' diffusion coefficients in compounds by a factor of 110 on average (all too low). Those are in Al, Co, Cu, Mo, MoSi2, Ni2Si, Ni3Al, NiAl, TiAl and W, and we found no firm value for Ru, Rh or Ir. Only the compounds' tracers were outside our limits. Compounds were taken as exactly stoichiometric, though a slight excess of one element can move their energies by more than these misses.", "our_tests": "In r²SCAN, in five or six crystals of high symmetry, cells of over twice the size moved 24 single defects' formation energies by 2% on average (0.13 eV at most), and 10 vacancies' barriers by 2% (0.08 eV). One of those cells' 9 searches for an interstitial missed its lowest form, by 0.2 eV. Denser k-points moved such energies by under 1% on average, and prefactors by up to threefold. A second search, on another potential, repeated 20 of 20 defects' barriers, and VASP's single points differed on 13 by under 1% on average (0.04 eV at most). A search can still miss a lower form or route. ", "about": "A current moves atoms by biasing their diffusion, and this gives that diffusion through the bulk, from the listed carriers alone. Their walks' count of parallel paths can be threefold off. A narrow line's surfaces and boundaries are usually faster. An activation energy is the slope of an Arrhenius plot at 300 °C, and includes the carrier's formation. An element's D is its drift speed under a unit force on its atoms, times kT. It counts only net transport. Cycles that swap like atoms add nothing to it, so a tracer can diffuse many times faster, with a lower activation energy. The faster element's drift first changes the composition, while a void needs whole formula units to leave, whose D is that with the composition kept. The divacancy has one vacancy of each element, and an antisite's vacancy is on the sites that the antisite has joined. Defects are dilute and in equilibrium, which a real film may be far from at 400 °C or less. All methods take their entropies from r²SCAN's classical harmonic vibrations, with any under 1.0 THz raised to that, and with an even thermal expansion to first order. Electrons' and spins' entropies are left out. A compound's formation energies are effective ones: the slope of the Arrhenius plot of a defect's number at 300 °C, at a fixed composition, which is about zero for the defect that holds an excess. An excess of either element is held in solution, though a real crystal may shed it as another phase. The temperatures stand for a working chip, an accelerated test and the hottest step in making its wiring, at zero pressure. The current's force isn't calculated here.", "carriers that rest as other defects, in r²SCAN": {"Al vacancy": "Ni vacancy and Ni on Al's site", "Ni antisite with a vacancy": "Ni vacancy and 2 × Ni on Al's site", "divacancy": "2 × Ni vacancy and Ni on Al's site", "Al interstitial": "Al on Ni's site and Ni interstitial"}, "by composition": {"stoichiometric": {"in any direction": {"each carrier's activation energy at its limiting saddle, eV": {"Al vacancy": {"r²SCAN": 3.37, "PBEsol": 3.23, "RPBE": 2.85}, "Ni vacancy": {"r²SCAN": 3.51, "PBEsol": 3.34, "RPBE": 3.03}, "Al antisite with a vacancy": {"r²SCAN": 5.22, "PBEsol": 5.0, "RPBE": 4.61}, "Ni antisite with a vacancy": {"r²SCAN": 4.01, "PBEsol": 3.85, "RPBE": 3.43}, "divacancy": {"r²SCAN": 3.44, "PBEsol": 3.34, "RPBE": 2.94}, "Al interstitial": {"r²SCAN": 6.02, "PBEsol": 5.78, "RPBE": 5.32}, "Ni interstitial": {"r²SCAN": 4.28, "PBEsol": 4.09, "RPBE": 3.79}}, "Al": {"set mainly, in r²SCAN at 300 °C, by the": "Al vacancy", "activation energy, eV": {"r²SCAN": 3.38, "PBEsol": 3.23, "RPBE": 2.86, "spread": "0.52 eV, or 16% of their mean size"}, "r²SCAN prefactor, cm²/s": 0.1, "r²SCAN activation volume, in atoms' volumes": 1.33, "log10 of D, in cm²/s": {"100 °C": {"r²SCAN": -46.6, "PBEsol": -44.7, "RPBE": -39.6, "spread": 7.0}, "300 °C": {"r²SCAN": -30.7, "PBEsol": -29.5, "RPBE": -26.1, "spread": 4.6}, "400 °C": {"r²SCAN": -26.3, "PBEsol": -25.2, "RPBE": -22.4, "spread": 3.9}}}, "Ni": {"set mainly, in r²SCAN at 300 °C, by the": "Ni vacancy", "activation energy, eV": {"r²SCAN": 3.5, "PBEsol": 3.34, "RPBE": 3.01, "spread": "0.49 eV, or 15% of their mean size"}, "r²SCAN prefactor, cm²/s": 0.9, "r²SCAN activation volume, in atoms' volumes": 0.97, "log10 of D, in cm²/s": {"100 °C": {"r²SCAN": -47.3, "PBEsol": -45.2, "RPBE": -40.8, "spread": 6.5}, "300 °C": {"r²SCAN": -30.8, "PBEsol": -29.4, "RPBE": -26.6, "spread": 4.2}, "400 °C": {"r²SCAN": -26.3, "PBEsol": -25.0, "RPBE": -22.7, "spread": 3.6}}}, "whole formula units": {"set mainly, in r²SCAN at 300 °C, by the": "Ni vacancy", "shares in that control, as d ln D / d ln(the carrier's rate)": {"Al vacancy": 0.3, "Ni vacancy": 0.47, "divacancy": 0.23}, "activation energy, eV": {"r²SCAN": 3.45, "PBEsol": 3.29, "RPBE": 2.98, "spread": "0.47 eV, or 15% of their mean size"}, "r²SCAN prefactor, cm²/s": 0.5, "r²SCAN activation volume, in atoms' volumes": 1.14, "log10 of D, in cm²/s": {"100 °C": {"r²SCAN": -47.1, "PBEsol": -45.0, "RPBE": -40.5, "spread": 6.6}, "300 °C": {"r²SCAN": -30.7, "PBEsol": -29.4, "RPBE": -26.4, "spread": 4.3}, "400 °C": {"r²SCAN": -26.2, "PBEsol": -25.1, "RPBE": -22.5, "spread": 3.7}}}}}, "0.2 at.% more Al": {"in any direction": {"each carrier's activation energy at its limiting saddle, eV": {"Al vacancy": {"r²SCAN": 4.05, "PBEsol": 3.89, "RPBE": 3.46}, "Ni vacancy": {"r²SCAN": 2.82, "PBEsol": 2.67, "RPBE": 2.42}, "Al antisite with a vacancy": {"r²SCAN": 3.17, "PBEsol": 3.0, "RPBE": 2.78}, "Ni antisite with a vacancy": {"r²SCAN": 6.06, "PBEsol": 5.86, "RPBE": 5.27}, "divacancy": {"r²SCAN": 3.44, "PBEsol": 3.34, "RPBE": 2.94}, "Al interstitial": {"r²SCAN": 5.34, "PBEsol": 5.11, "RPBE": 4.71}, "Ni interstitial": {"r²SCAN": 4.96, "PBEsol": 4.76, "RPBE": 4.41}}, "Al": {"set mainly, in r²SCAN at 300 °C, by the": "divacancy", "activation energy, eV": {"r²SCAN": 3.44, "PBEsol": 3.31, "RPBE": 2.94, "spread": "0.49 eV, or 15% of their mean size"}, "r²SCAN prefactor, cm²/s": 0.04, "r²SCAN activation volume, in atoms' volumes": 1.35, "log10 of D, in cm²/s": {"100 °C": {"r²SCAN": -47.7, "PBEsol": -45.8, "RPBE": -41.1, "spread": 6.6}, "300 °C": {"r²SCAN": -31.6, "PBEsol": -30.7, "RPBE": -27.2, "spread": 4.4}, "400 °C": {"r²SCAN": -27.1, "PBEsol": -26.3, "RPBE": -23.4, "spread": 3.7}}}, "Ni": {"set mainly, in r²SCAN at 300 °C, by the": "Ni vacancy", "activation energy, eV": {"r²SCAN": 2.83, "PBEsol": 2.68, "RPBE": 2.42, "spread": "0.41 eV, or 15% of their mean size"}, "r²SCAN prefactor, cm²/s": 0.009, "r²SCAN activation volume, in atoms' volumes": 0.48, "log10 of D, in cm²/s": {"100 °C": {"r²SCAN": -40.3, "PBEsol": -38.2, "RPBE": -34.8, "spread": 5.5}, "300 °C": {"r²SCAN": -27.0, "PBEsol": -25.6, "RPBE": -23.4, "spread": 3.6}, "400 °C": {"r²SCAN": -23.3, "PBEsol": -22.1, "RPBE": -20.2, "spread": 3.1}}}, "whole formula units": {"set mainly, in r²SCAN at 300 °C, by the": "divacancy", "activation energy, eV": {"r²SCAN": 3.44, "PBEsol": 3.31, "RPBE": 2.94, "spread": "0.49 eV, or 15% of their mean size"}, "r²SCAN prefactor, cm²/s": 0.08, "r²SCAN activation volume, in atoms' volumes": 1.35, "log10 of D, in cm²/s": {"100 °C": {"r²SCAN": -47.4, "PBEsol": -45.5, "RPBE": -40.8, "spread": 6.6}, "300 °C": {"r²SCAN": -31.3, "PBEsol": -30.4, "RPBE": -26.9, "spread": 4.4}, "400 °C": {"r²SCAN": -26.8, "PBEsol": -26.0, "RPBE": -23.1, "spread": 3.7}}}}}, "0.2 at.% more Ni": {"in any direction": {"each carrier's activation energy at its limiting saddle, eV": {"Al vacancy": {"r²SCAN": 3.02, "PBEsol": 2.89, "RPBE": 2.54}, "Ni vacancy": {"r²SCAN": 3.85, "PBEsol": 3.67, "RPBE": 3.34}, "Al antisite with a vacancy": {"r²SCAN": 6.24, "PBEsol": 6.0, "RPBE": 5.53}, "Ni antisite with a vacancy": {"r²SCAN": 2.98, "PBEsol": 2.85, "RPBE": 2.51}, "divacancy": {"r²SCAN": 3.44, "PBEsol": 3.34, "RPBE": 2.94}, "Al interstitial": {"r²SCAN": 6.37, "PBEsol": 6.11, "RPBE": 5.63}, "Ni interstitial": {"r²SCAN": 3.94, "PBEsol": 3.76, "RPBE": 3.49}}, "Al": {"set mainly, in r²SCAN at 300 °C, by the": "Al vacancy", "activation energy, eV": {"r²SCAN": 3.03, "PBEsol": 2.89, "RPBE": 2.54, "spread": "0.48 eV, or 17% of their mean size"}, "r²SCAN prefactor, cm²/s": 0.007, "r²SCAN activation volume, in atoms' volumes": 1.12, "log10 of D, in cm²/s": {"100 °C": {"r²SCAN": -43.0, "PBEsol": -41.2, "RPBE": -36.5, "spread": 6.5}, "300 °C": {"r²SCAN": -28.7, "PBEsol": -27.6, "RPBE": -24.5, "spread": 4.2}, "400 °C": {"r²SCAN": -24.8, "PBEsol": -23.8, "RPBE": -21.2, "spread": 3.6}}}, "Ni": {"set mainly, in r²SCAN at 300 °C, by the": "Ni antisite with a vacancy", "activation energy, eV": {"r²SCAN": 3.05, "PBEsol": 2.91, "RPBE": 2.62, "spread": "0.43 eV, or 15% of their mean size"}, "r²SCAN prefactor, cm²/s": 0.0001, "r²SCAN activation volume, in atoms' volumes": 1.13, "log10 of D, in cm²/s": {"100 °C": {"r²SCAN": -44.9, "PBEsol": -43.1, "RPBE": -38.5, "spread": 6.4}, "300 °C": {"r²SCAN": -30.7, "PBEsol": -29.6, "RPBE": -26.6, "spread": 4.1}, "400 °C": {"r²SCAN": -26.7, "PBEsol": -25.7, "RPBE": -23.0, "spread": 3.7}}}, "whole formula units": {"set mainly, in r²SCAN at 300 °C, by the": "Ni antisite with a vacancy", "activation energy, eV": {"r²SCAN": 3.06, "PBEsol": 2.91, "RPBE": 2.63, "spread": "0.43 eV, or 15% of their mean size"}, "r²SCAN prefactor, cm²/s": 0.0003, "r²SCAN activation volume, in atoms' volumes": 1.13, "log10 of D, in cm²/s": {"100 °C": {"r²SCAN": -44.6, "PBEsol": -42.8, "RPBE": -38.3, "spread": 6.3}, "300 °C": {"r²SCAN": -30.5, "PBEsol": -29.3, "RPBE": -26.3, "spread": 4.2}, "400 °C": {"r²SCAN": -26.4, "PBEsol": -25.4, "RPBE": -22.8, "spread": 3.6}}}}}}, "for reference, copper, calculated alike": {"set mainly, in r²SCAN at 300 °C, by the": "Cu vacancy", "activation energy, eV": {"r²SCAN": 1.96, "PBEsol": 2.07, "RPBE": 1.68, "spread": "0.39 eV, or 20% of their mean size"}, "r²SCAN prefactor, cm²/s": 0.05, "r²SCAN activation volume, in atoms' volumes": 0.83, "log10 of D, in cm²/s": {"100 °C": {"r²SCAN": -27.8, "PBEsol": -29.3, "RPBE": -24.1, "spread": 5.2}, "300 °C": {"r²SCAN": -18.6, "PBEsol": -19.5, "RPBE": -16.1, "spread": 3.4}, "400 °C": {"r²SCAN": -16.0, "PBEsol": -16.8, "RPBE": -13.9, "spread": 2.9}}}, "doubts": ["Some of these results are doubtful; see the notes after them."], "notes_on_the_results": {"doubts": ["For the Al interstitial: The potential's search left paths untried or unsettled that might be lower. In crystals of this type an interstitial's barrier can depend strongly on the cell's size and shape.", "For the Ni interstitial: The potential's search left paths untried or unsettled that might be lower. In crystals of this type an interstitial's barrier can depend strongly on the cell's size and shape."]}}